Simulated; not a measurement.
{"formula": "Y3Ga5TiO14", "space_group": "P321", "property": "Bader charges", "method": {"name": "r²SCAN, with Bader's analysis of the density", "program": "our DFT code", "known_error": "In our tests on over 100 crystals, our DFT code's and VASP's mean charges of an element differed by 0.01 e in the median, and by about 0.3 e at most, in perchlorates, where our DFT code's match a calculation with all the electrons."}, "notes": ["Sites are numbered by element in the order of the structure's list, and are given only where an element's atoms differ by 0.05 e or more.", "A Bader charge is not an oxidation state: in a salt it's usually smaller, and in an alloy it also counts how the atoms share the space.", "Our own script averages the atoms' charges, and gives any maximum of the density on a bond between two like atoms of a non-metal or metalloid to those atoms.", "The remaining notes are on the crystal's structure and ground state.", "In a wide-gap oxide of Ti, V, Nb, Ta, Mo or W, the gap in r²SCAN is typically 0 to 15% below the measured edge of absorption, by our tests."], "values": {"mean_charges_e": {"Y": 2.3, "Ga": 1.93, "Ti": 2.35, "O": -1.35}, "charges_of_unlike_sites_e": {"Ga1": 1.87, "Ga2": 1.97, "O1": -1.38, "O2": -1.32, "O3": -1.37}, "mean_basin_volumes_Å3": {"Y": 12.9, "Ga": 8.1, "Ti": 6.9, "O": 13.6}}, "structure": {"cell": {"a": 7.952, "c": 5.037}, "sites": [["Y", "3e", 0.422, 0, 0], ["Ga", "2d", "1/3", "2/3", 0.4629], ["Ga", "3f", 0.76, 0, 0.5], ["Ti", "1a", 0, 0, 0], ["O", "2d", "1/3", "2/3", 0.8203], ["O", "6g", 0.0664, 0.2206, 0.76], ["O", "6g", 0.1334, 0.674, 0.2875]], "relaxed_in": "r²SCAN", "starting_structure": "a guess, made by putting other elements into a known structure and scaling its cell"}, "ground_state": {"method": "r²SCAN", "program": "our DFT code", "energy_above_hull_meV_per_atom": 54, "magnetic_order": "none"}, "run_times": {"this_property": ["Our DFT code, r²SCAN single point with Bader charges (23 atoms, 180 k-points): 45 s on 4 vCPUs (AMD EPYC)."]}}